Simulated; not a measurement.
{"material": "Pm-3m Ca₃PN(100) on Pm-3m BaSnO₃(100)", "family": "junctions of semiconductors and insulators", "design": {"substrate": "BaSnO3", "film": "Ca3PN", "fit": 1}, "method": "One abrupt interface between two stoichiometric slabs in vacuum, at 0 K, with the film strained to the substrate. Indices are on the axes of each space group's standard setting. Each crystal was relaxed beforehand in r²SCAN+rVV10 in VASP. The learned potential PET-MAD ranked its faces and endings, and with D3 chose the arrangement, and but for magnetic metals and some other magnets set the film's thinning and inner displacements and each slab's far face, which DFT holds as they are. r²SCAN+rVV10 in our DFT code (PAW, 480 eV, dipole correction) relaxed up to 6 Å on each side of the interface, and the same atoms of each slab alone, for up to three pairs of endings. The values are those of the pair with the highest work of separation less the cost of its two cuts, which is the potential's less what the bare slabs gain in DFT. Band edges are those of the unstrained bulk crystals in HSE06, plus any spin–orbit shift from r²SCAN in VASP, lined up by the atoms' potentials in each slab's middle, and followed to the interface along any field there.", "check_against_measurements": {"summary": "The valence offsets were compared with published measurements on 103 pairs, whatever face was measured, and the conduction offsets on 40, many of them derived from measured gaps. They were 0.91 and 0.93 eV off (root mean square). Half of the valence offsets were within 0.38 eV, but 19 missed by over 1 eV, and the worst by 3.9 eV. Sorted afterwards, those with a face that is said to be made neutral by a partly filled plane, or with a warning of a field, did no better than predicting no change, and those with a gap of over 6 eV were about 1.2 eV off. The work and the dipole are unchecked. About a fifth of the library was added after this comparison: most of its magnets, ordered alloys and semimetals, every crystal of over 24 atoms, and those with Pr, Nd or a noble gas.", "properties": {"valence offset": {"bar": "missed, with a mean error in a change of 0.92 eV, against a bar of 0.35 and 1.76 for predicting no change", "least_change_taken_as_resolved": "0.95 eV"}, "conduction offset": {"bar": "missed, with a mean error in a change of 0.70 eV, against a bar of 0.35 and 1.42 for predicting no change", "least_change_taken_as_resolved": "0.95 eV"}}}, "warnings": ["Nothing tests how far the two crystals would react in time, or whether this interface could be grown. Other faces, endings or oxygen contents can give very different values."], "caution": "Some of these results are doubtful; see the notes after them.", "substrate": {"formula": "BaSnO3", "space_group": "Pm-3m", "lattice_lengths_A": [4.123, 4.123, 4.123], "face": "(100)", "cells_in_the_ending": 1, "outer_planes_before_relaxing": "SnO₂, BaO at 2.1 Å", "on_the_relaxed_bare_face": "each element's outermost atom lies at a depth of 0.0 Å for O, 0.0 Å for Sn and 2.0 Å for Ba", "hse06_gap_eV": 2.58, "r2scan_rvv10_gap_without_spin_orbit_coupling_eV": 1.63, "spin_orbit_coupling_included": true, "bare_ionisation_energy_eV": 6.91, "bare_electron_affinity_eV": 4.33}, "film": {"formula": "Ca3PN", "space_group": "Pm-3m", "lattice_lengths_A": [4.697, 4.697, 4.697], "face": "(100)", "cells_in_the_ending": 2, "outer_planes_before_relaxing": "Ca₂N, Ca₂P₂ at 2.3 Å", "on_the_relaxed_bare_face": "each element's outermost atom lies at a depth of 0.0 Å for Ca, 0.1 Å for N and 2.2 Å for P", "note": "The lattice lengths are the unstrained crystal's, and the bare levels the strained film's.", "hse06_gap_eV": 1.62, "r2scan_rvv10_gap_without_spin_orbit_coupling_eV": 1.11, "spin_orbit_coupling_included": false, "bare_ionisation_energy_eV": 2.72, "bare_electron_affinity_eV": 1.1}, "fit": "4 cells of Ca₃PN(100) on 5 of BaSnO₃(100), with [010] along [012], in 85.0 Å² and 225 atoms; the film is strained by −1.9% and −1.9% in the plane and +0.8% along its normal", "values": {"valence_offset_eV": 3.22, "conduction_offset_eV": 2.25, "work_of_separation_J_per_m2": 2.33, "shortest_distance_across_A": 2.0, "interface_dipole_eV": -0.98, "alignment": "a broken gap (type III), with the lower conduction edge in BaSnO₃ and the higher valence edge in Ca₃PN"}, "standard_errors": {"valence_offset_eV": 0.2, "conduction_offset_eV": 0.2, "interface_dipole_eV": 0.2}, "definitions": {"valence_offset_eV": "The film's valence edge less the substrate's.", "conduction_offset_eV": "The film's conduction edge less the substrate's.", "work_of_separation_J_per_m2": "The energy to part the interface into two relaxed slabs, with the film still strained.", "shortest_distance_across_A": "The shortest distance between an atom of the substrate and one of the film.", "interface_dipole_eV": "How far joining raises the film's levels against the substrate's, from where a common vacuum level puts them.", "standard_errors": "Rough allowances for tied endings, a field in a slab, charge in r²SCAN's bands or a semimetal's gap on the k-mesh. They aren't statistical, and leave out the method's own error."}, "search": ["the learned potential PET-MAD, with D3's dispersion, relaxed 32 placings of 4 pairs of endings, and has a work of separation of 2.68 J/m² for this one", "BaSnO₃ ends, before relaxing and in one cell of its face, in SnO₂, BaO at 2.1 Å", "Ca₃PN(100) is made neutral by a partly filled outer plane, and ends, before relaxing and in 2 cells of its face, in Ca₂N, Ca₂P₂ at 2.3 Å"], "other_endings": ["in the same DFT with Ca₃PN ending in CaP, Ca₄N₂ at 2.3 Å, which ranks 0.71 J/m² behind: valence offset +3.07 eV, conduction offset +2.10 eV, dipole −0.68 eV and work of separation 1.73 J/m², with a bare ionisation energy of 3.17 eV for Ca₃PN and Ca–O nearest across (its joined cell's furthest atom, of Ca, moved 2.49 Å; less sure, for charge in r²SCAN's own bands, a rearranged joined cell and the start of a reaction or of mixing)"], "bonding": "shortest distance across 2.00 Å (N–Sn, the film's atom first); contacts within 1.17 times their covalent radii and 0.7 Å of both atoms' shortest: N–Sn 2.4 per nm² at 2.00–2.01 Å, Ca–O 16.5 per nm² at 2.38–2.70 Å", "structure": {"cell_A": [[4.123, 8.247, 0.0], [-8.247, 4.123, 0.0], [0.0, 0.0, 57.6]], "symbols": "Ba O Sn O O Ba O Sn O O Ba O Sn O O Ba O Sn O O Ba O Sn O O Ba O Sn O O Ba O Sn O O Ba O Sn O O Ba O Sn O O Ba O Sn O O Ba O Sn O O Ba O Sn O O Ba O Sn O O Ba O Sn O O Ba O Sn O O Ba O Sn O O Ba O Sn O O Ba O Sn O O Ba O Sn O O Ba O Sn O O Ba O Sn O O Ba O Sn O O Ba O Sn O O Ba O Sn O O Ba O Sn O O Ca Ca N Ca P Ca P Ca Ca N Ca Ca N Ca P Ca P Ca Ca N Ca Ca N Ca P Ca P Ca Ca N Ca Ca N Ca P Ca P Ca Ca N Ca Ca N Ca P Ca P Ca Ca N Ca Ca N Ca P Ca P Ca Ca N Ca Ca N Ca P Ca P Ca Ca N Ca Ca N Ca P Ca P Ca Ca N Ca Ca N Ca P Ca P Ca Ca N Ca Ca N Ca P Ca P Ca Ca N", "substrate_atoms": 125, "positions_from_the_learned_potential_A": [[-4.12, 4.12, 6.98], [-2.06, 6.18, 6.86], [-2.06, 6.18, 8.9], [-4.12, 6.18, 8.92], [-2.06, 4.12, 8.92], [-4.13, 4.12, 11.0], [-2.06, 6.19, 10.97], [-2.06, 6.18, 13.03], [-4.12, 6.18, 13.03], [-2.06, 4.12, 13.03], [-4.12, 4.12, 15.09], [-2.06, 6.18, 15.09], [-2.06, 6.18, 17.16], [-4.12, 6.18, 17.16], [-2.06, 4.12, 17.16], [-4.12, 4.12, 19.22], [-2.06, 6.18, 19.22], [-2.06, 6.18, 21.26], [-4.11, 6.2, 21.31], [-2.05, 4.12, 21.32], [-4.09, 4.07, 23.29], [-2.13, 6.12, 23.43], [-2.12, 6.14, 25.46], [-4.1, 6.25, 26.36], [-2.25, 4.13, 25.63], [-4.12, 8.25, 6.98], [-2.06, 10.31, 6.86], [-2.06, 10.31, 8.9], [-4.12, 10.31, 8.92], [-2.06, 8.24, 8.92], [-4.13, 8.24, 11.0], [-2.06, 10.31, 10.97], [-2.06, 10.31, 13.03], [-4.12, 10.31, 13.03], [-2.06, 8.25, 13.03], [-4.12, 8.25, 15.09], [-2.06, 10.31, 15.09], [-2.06, 10.31, 17.16], [-4.12, 10.31, 17.16], [-2.06, 8.25, 17.16], [-4.12, 8.25, 19.22], [-2.06, 10.31, 19.22], [-2.08, 10.33, 21.26], [-4.14, 10.32, 21.32], [-2.07, 8.26, 21.35], [-4.1, 8.29, 23.24], [-2.19, 10.36, 23.38], [-2.07, 10.42, 25.4], [-4.24, 10.51, 25.64], [-2.21, 8.18, 25.47], [-4.12, 12.37, 6.98], [-6.19, 6.18, 6.86], [-6.19, 6.18, 8.9], [0.0, 2.06, 8.92], [-6.18, 4.12, 8.92], [4.12, 8.24, 11.0], [-6.19, 6.19, 10.97], [-6.18, 6.18, 13.03], [-0.0, 2.06, 13.03], [-6.18, 4.12, 13.03], [0.0, 0.0, 15.09], [-6.18, 6.18, 15.09], [-6.18, 6.18, 17.16], [-0.0, 2.06, 17.16], [-6.18, 4.12, 17.16], [0.0, 0.0, 19.22], [-6.18, 6.18, 19.22], [-6.16, 6.2, 21.26], [0.03, 2.06, 21.36], [-6.16, 4.14, 21.34], [-0.0, 0.05, 23.28], [-6.01, 6.29, 23.43], [-6.07, 6.3, 25.45], [0.14, 1.97, 25.5], [-6.01, 4.28, 25.58], [0.0, 4.12, 6.98], [2.06, 6.18, 6.86], [2.06, 6.18, 8.9], [0.0, 6.18, 8.92], [-6.18, 8.24, 8.92], [-0.0, 4.12, 11.0], [2.06, 6.19, 10.97], [2.06, 6.18, 13.03], [0.0, 6.18, 13.03], [2.06, 4.12, 13.03], [-0.0, 4.12, 15.09], [2.06, 6.18, 15.09], [2.06, 6.18, 17.16], [0.0, 6.18, 17.16], [2.06, 4.12, 17.16], [-0.0, 4.12, 19.22], [2.06, 6.18, 19.22], [2.04, 6.17, 21.25], [-0.02, 6.18, 21.34], [2.06, 4.11, 21.27], [-0.03, 4.08, 23.32], [1.99, 5.95, 23.33], [1.97, 6.2, 25.32], [-0.06, 6.34, 25.76], [-5.94, 8.33, 25.72], [0.0, 8.25, 6.98], [-2.06, 2.06, 6.86], [-2.06, 2.06, 8.9], [0.0, 10.31, 8.92], [2.06, 8.24, 8.92], [-0.0, 8.24, 11.0], [-2.06, 2.06, 10.97], [-2.06, 2.06, 13.03], [-4.12, 2.06, 13.03], [2.06, 8.25, 13.03], [-0.0, 8.25, 15.09], [-2.06, 2.06, 15.09], [-2.06, 2.06, 17.16], [-4.12, 2.06, 17.16], [2.06, 8.25, 17.16], [-0.0, 8.25, 19.22], [-2.06, 2.06, 19.22], [-2.05, 2.06, 21.28], [-0.0, 10.31, 21.37], [2.06, 8.24, 21.37], [-0.03, 8.27, 23.29], [-1.96, 2.18, 23.39], [-2.01, 1.97, 25.47], [-0.01, 10.27, 25.22], [2.05, 8.17, 24.98], [-1.04, 2.75, 50.34], [-1.86, 6.26, 50.74], [-0.1, 4.63, 50.66], [0.09, 5.0, 48.4], [-3.31, 3.37, 48.44], [1.76, 8.34, 48.41], [-1.17, 7.63, 48.1], [-1.18, 2.46, 46.32], [-2.24, 5.49, 46.08], [-0.15, 4.52, 46.06], [0.87, 6.58, 45.83], [-0.14, 9.7, 46.09], [1.9, 8.63, 46.13], [-0.15, 4.51, 43.72], [-3.25, 3.48, 43.72], [1.91, 8.64, 43.72], [-1.18, 7.61, 43.72], [-1.18, 2.45, 41.36], [-2.22, 5.54, 41.36], [-0.15, 4.51, 41.36], [0.88, 6.57, 41.36], [-0.15, 9.67, 41.36], [1.91, 8.64, 41.36], [-0.15, 4.51, 38.99], [-3.25, 3.48, 38.99], [1.91, 8.64, 38.99], [-1.18, 7.61, 38.99], [-1.18, 2.45, 36.63], [-2.22, 5.54, 36.63], [-0.15, 4.51, 36.63], [0.88, 6.57, 36.63], [-0.15, 9.67, 36.63], [1.91, 8.64, 36.63], [-0.15, 4.51, 34.26], [-3.25, 3.48, 34.26], [1.91, 8.64, 34.26], [-1.18, 7.61, 34.26], [-1.5, 2.64, 32.02], [-2.07, 5.82, 31.83], [-0.13, 4.51, 31.84], [1.17, 6.45, 31.62], [-0.32, 9.33, 31.9], [1.92, 8.67, 31.92], [-0.2, 4.38, 29.38], [-3.23, 3.64, 29.93], [1.95, 9.13, 29.48], [-1.2, 7.54, 29.7], [-0.25, 8.5, 27.03], [-4.06, 3.62, 27.13], [-2.23, 1.37, 27.37], [-5.16, 4.82, 50.34], [-5.98, 8.32, 50.74], [-4.22, 6.69, 50.66], [-4.03, 7.06, 48.4], [-7.43, 5.43, 48.44], [-2.36, 10.4, 48.41], [-5.29, 9.69, 48.1], [-5.31, 4.52, 46.32], [-6.36, 7.56, 46.08], [-4.28, 6.58, 46.06], [-3.25, 8.64, 45.83], [-4.26, 11.76, 46.09], [-2.22, 10.69, 46.13], [-4.28, 6.57, 43.72], [-7.37, 5.54, 43.72], [-2.22, 10.7, 43.72], [-5.31, 9.67, 43.72], [-5.31, 4.51, 41.36], [-6.34, 7.61, 41.36], [-4.28, 6.57, 41.36], [-3.25, 8.64, 41.36], [-4.28, 11.73, 41.36], [-2.22, 10.7, 41.36], [-4.28, 6.57, 38.99], [-7.37, 5.54, 38.99], [-2.22, 10.7, 38.99], [-5.31, 9.67, 38.99], [-5.31, 4.51, 36.63], [-6.34, 7.61, 36.63], [-4.28, 6.57, 36.63], [-3.25, 8.64, 36.63], [-4.28, 11.73, 36.63], [-2.22, 10.7, 36.63], [-4.28, 6.57, 34.26], [-7.37, 5.54, 34.26], [-2.22, 10.7, 34.26], [-5.31, 9.67, 34.26], [-5.07, 4.36, 31.96], [-6.49, 7.32, 31.83], [-4.29, 6.56, 31.91], [-3.55, 8.76, 31.86], [-4.15, 12.0, 31.81], [-2.22, 10.67, 31.97], [-4.33, 6.41, 29.56], [-7.28, 5.5, 29.68], [-2.17, 10.61, 29.53], [-5.25, 9.53, 29.61], [-3.9, 8.72, 27.11], [0.06, 0.15, 27.05], [-1.95, 10.32, 27.38]], "relaxed_positions_A": [[-4.12, 4.12, 6.98], [-2.06, 6.18, 6.86], [-2.06, 6.18, 8.9], [-4.12, 6.18, 8.92], [-2.06, 4.12, 8.92], [-4.13, 4.12, 11.0], [-2.06, 6.19, 10.97], [-2.06, 6.18, 13.03], [-4.12, 6.18, 13.03], [-2.06, 4.12, 13.03], [-4.12, 4.12, 15.09], [-2.06, 6.18, 15.09], [-2.06, 6.18, 17.16], [-4.12, 6.18, 17.16], [-2.06, 4.12, 17.16], [-4.12, 4.12, 19.22], [-2.06, 6.18, 19.22], [-2.07, 6.18, 21.29], [-4.11, 6.2, 21.27], [-2.05, 4.12, 21.26], [-4.09, 4.05, 23.31], [-2.15, 6.11, 23.42], [-2.12, 6.13, 25.49], [-4.1, 6.23, 26.35], [-2.25, 4.08, 25.59], [-4.12, 8.25, 6.98], [-2.06, 10.31, 6.86], [-2.06, 10.31, 8.9], [-4.12, 10.31, 8.92], [-2.06, 8.24, 8.92], [-4.13, 8.24, 11.0], [-2.06, 10.31, 10.97], [-2.06, 10.31, 13.03], [-4.12, 10.31, 13.03], [-2.06, 8.25, 13.03], [-4.12, 8.25, 15.09], [-2.06, 10.31, 15.09], [-2.06, 10.31, 17.16], [-4.12, 10.31, 17.16], [-2.06, 8.25, 17.16], [-4.12, 8.25, 19.22], [-2.06, 10.31, 19.22], [-2.07, 10.32, 21.27], [-4.14, 10.32, 21.28], [-2.08, 8.25, 21.31], [-4.11, 8.31, 23.27], [-2.17, 10.35, 23.35], [-2.07, 10.4, 25.4], [-4.21, 10.54, 25.57], [-2.24, 8.21, 25.44], [-4.12, 12.37, 6.98], [-6.19, 6.18, 6.86], [-6.19, 6.18, 8.9], [0.0, 2.06, 8.92], [-6.18, 4.12, 8.92], [4.12, 8.24, 11.0], [-6.19, 6.19, 10.97], [-6.18, 6.18, 13.03], [0.0, 2.06, 13.03], [-6.18, 4.12, 13.03], [0.0, 0.0, 15.09], [-6.18, 6.18, 15.09], [-6.18, 6.18, 17.16], [0.0, 2.06, 17.16], [-6.18, 4.12, 17.16], [0.0, 0.0, 19.22], [-6.18, 6.18, 19.22], [-6.16, 6.2, 21.28], [0.03, 2.06, 21.32], [-6.16, 4.14, 21.29], [0.04, 0.06, 23.3], [-6.01, 6.31, 23.4], [-6.09, 6.3, 25.46], [0.13, 1.95, 25.44], [-5.99, 4.26, 25.47], [0.0, 4.12, 6.98], [2.06, 6.18, 6.86], [2.06, 6.18, 8.9], [0.0, 6.18, 8.92], [-6.18, 8.24, 8.92], [-0.0, 4.12, 11.0], [2.06, 6.19, 10.97], [2.06, 6.18, 13.03], [0.0, 6.18, 13.03], [2.06, 4.12, 13.03], [0.0, 4.12, 15.09], [2.06, 6.18, 15.09], [2.06, 6.18, 17.16], [0.0, 6.18, 17.16], [2.06, 4.12, 17.16], [0.0, 4.12, 19.22], [2.06, 6.18, 19.22], [2.04, 6.17, 21.28], [-0.03, 6.19, 21.31], [2.06, 4.12, 21.21], [-0.04, 4.08, 23.39], [1.99, 5.92, 23.32], [1.98, 6.26, 25.33], [-0.06, 6.37, 25.69], [-5.94, 8.34, 25.66], [0.0, 8.25, 6.98], [-2.06, 2.06, 6.86], [-2.06, 2.06, 8.9], [0.0, 10.31, 8.92], [2.06, 8.24, 8.92], [-0.0, 8.24, 11.0], [-2.06, 2.06, 10.97], [-2.06, 2.06, 13.03], [-4.12, 2.06, 13.03], [2.06, 8.25, 13.03], [0.0, 8.25, 15.09], [-2.06, 2.06, 15.09], [-2.06, 2.06, 17.16], [-4.12, 2.06, 17.16], [2.06, 8.25, 17.16], [0.0, 8.25, 19.22], [-2.06, 2.06, 19.22], [-2.05, 2.06, 21.3], [-0.01, 10.31, 21.33], [2.05, 8.24, 21.34], [-0.07, 8.27, 23.31], [-1.97, 2.22, 23.36], [-2.02, 1.93, 25.48], [-0.01, 10.25, 25.22], [2.04, 8.19, 24.8], [-1.04, 2.75, 50.36], [-1.86, 6.25, 50.76], [-0.1, 4.62, 50.67], [0.09, 4.99, 48.42], [-3.31, 3.36, 48.46], [1.76, 8.33, 48.43], [-1.17, 7.62, 48.12], [-1.18, 2.45, 46.33], [-2.24, 5.48, 46.1], [-0.15, 4.51, 46.08], [0.88, 6.57, 45.85], [-0.14, 9.69, 46.11], [1.9, 8.62, 46.14], [-0.15, 4.5, 43.74], [-3.25, 3.47, 43.74], [1.91, 8.63, 43.74], [-1.18, 7.6, 43.74], [-1.18, 2.44, 41.38], [-2.22, 5.53, 41.38], [-0.15, 4.5, 41.38], [0.88, 6.57, 41.38], [-0.15, 9.66, 41.38], [1.91, 8.63, 41.38], [-0.15, 4.5, 39.01], [-3.25, 3.47, 39.01], [1.91, 8.63, 39.01], [-1.18, 7.6, 39.01], [-1.18, 2.44, 36.64], [-2.22, 5.53, 36.64], [-0.15, 4.5, 36.64], [0.88, 6.57, 36.64], [-0.15, 9.66, 36.64], [1.91, 8.63, 36.64], [-0.15, 4.5, 34.28], [-3.25, 3.47, 34.28], [1.91, 8.63, 34.28], [-1.18, 7.6, 34.28], [-1.47, 2.61, 32.01], [-2.08, 5.78, 31.87], [-0.14, 4.5, 31.83], [1.16, 6.44, 31.7], [-0.3, 9.35, 31.94], [1.92, 8.66, 31.91], [-0.21, 4.42, 29.42], [-3.22, 3.61, 29.9], [1.96, 9.04, 29.49], [-1.18, 7.54, 29.74], [-0.29, 8.48, 27.07], [-4.1, 3.68, 27.09], [-2.18, 1.17, 27.34], [-5.16, 4.81, 50.36], [-5.98, 8.31, 50.76], [-4.22, 6.68, 50.67], [-4.03, 7.05, 48.42], [-7.43, 5.42, 48.46], [-2.36, 10.39, 48.43], [-5.29, 9.68, 48.12], [-5.31, 4.51, 46.33], [-6.36, 7.55, 46.1], [-4.28, 6.57, 46.08], [-3.25, 8.63, 45.85], [-4.26, 11.75, 46.11], [-2.22, 10.68, 46.14], [-4.28, 6.57, 43.74], [-7.37, 5.53, 43.74], [-2.22, 10.69, 43.74], [-5.31, 9.66, 43.74], [-5.31, 4.5, 41.38], [-6.34, 7.6, 41.38], [-4.28, 6.57, 41.38], [-3.25, 8.63, 41.38], [-4.28, 11.72, 41.38], [-2.22, 10.69, 41.38], [-4.28, 6.57, 39.01], [-7.37, 5.53, 39.01], [-2.22, 10.69, 39.01], [-5.31, 9.66, 39.01], [-5.31, 4.5, 36.64], [-6.34, 7.6, 36.64], [-4.28, 6.57, 36.64], [-3.25, 8.63, 36.64], [-4.28, 11.72, 36.64], [-2.22, 10.69, 36.64], [-4.28, 6.57, 34.28], [-7.37, 5.53, 34.28], [-2.22, 10.69, 34.28], [-5.31, 9.66, 34.28], [-5.08, 4.36, 31.97], [-6.48, 7.32, 31.84], [-4.29, 6.55, 31.89], [-3.52, 8.74, 31.88], [-4.15, 11.97, 31.84], [-2.22, 10.66, 31.96], [-4.31, 6.41, 29.56], [-7.27, 5.48, 29.7], [-2.15, 10.61, 29.55], [-5.25, 9.55, 29.64], [-3.94, 8.73, 27.1], [0.1, 0.15, 27.1], [-1.96, 10.34, 27.39]], "largest_force_eV_per_A": 0.059}, "notes_on_the_results": {"warnings": ["Ca₃PN's bare levels, and so the dipole, are those of its partly filled plane, and may be far from a real surface's. So may the line-up, where the crystals hardly bond.", "In r²SCAN's narrower gaps the two crystals' bands overlap, so charge that passes between them may make the offsets too small.", "The joined cell has rearranged, moving an atom of Ca in Ca₃PN by 2.3 Å, and another search could end elsewhere.", "The crystals have begun to react or mix, and the values include that. These atoms have lost at least half of their shortest bonds to their own crystal, and are bonded to the other: 2 Ca of Ca₃PN (from N to O)."]}, "run_times": ["structure search with the learned potential PET-MAD and D3 (225 atoms): 790 s on 16 vCPUs (AMD EPYC).", "r²SCAN+rVV10 potentials and edges of a bulk crystal in our DFT code, 2 runs (5 atoms): 4 to 8 s each on 16 vCPUs (AMD EPYC).", "HSE06 band edges of a bulk crystal in our DFT code, 2 runs (5 atoms): 6 to 7 s each on 16 vCPUs (AMD EPYC).", "r²SCAN+rVV10 relaxation of a slab in our DFT code, 5 runs (100 to 225 atoms): 51 to 713 s each on 16 vCPUs (AMD EPYC).", "r²SCAN+rVV10 single point of a slab in our DFT code, 5 runs (100 to 225 atoms): 33 to 330 s each on 16 vCPUs (AMD EPYC, Intel Xeon)."]}